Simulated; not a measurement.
{"formula": "FrSO3F", "space_group": "P2_1/c", "property": "Bader charges", "method": {"name": "r²SCAN, with Bader's analysis of the density", "program": "our DFT code", "known_error": "In our tests on over 100 crystals, our DFT code's and VASP's mean charges of an element differed by 0.01 e in the median, and by about 0.3 e at most, in perchlorates, where our DFT code's match a calculation with all the electrons."}, "notes": ["A Bader charge is not an oxidation state: in a salt it's usually smaller, and in an alloy it also counts how the atoms share the space.", "Our own script averages the atoms' charges, and gives any maximum of the density on a bond between two like atoms of a non-metal or metalloid to those atoms.", "The values leave out spin–orbit coupling.", "The remaining notes are on the crystal's structure and ground state.", "Nearly all the compounds of Fr from which the hull is built are copies of like elements' compounds, so a missing competing phase is likelier than usual.", "The gap in r²SCAN is typically 20 to 30% too narrow, by our tests."], "structure": {"cell": {"a": 8.078, "b": 8.047, "c": 8.309, "beta": 118.28}, "sites": [["Fr", "4e", 0.2367, 0.1111, 0.2419], ["S", "4e", 0.2379, 0.5938, 0.2327], ["O", "4e", 0.0982, 0.7134, 0.1192], ["O", "4e", 0.1888, 0.0053, 0.8487], ["O", "4e", 0.3306, 0.504, 0.1474], ["F", "4e", 0.4056, 0.7113, 0.3777]], "relaxed_in": "r²SCAN", "starting_structure": "a guess, made by putting other elements into another crystal's structure, with its cell estimated from like compounds, by learned potentials and a fit to DFT's volumes"}, "values": {"mean_charges_e": {"Fr": 0.96, "S": 4.02, "O": -1.41, "F": -0.74}, "mean_basin_volumes_Å3": {"Fr": 40.3, "S": 3.9, "O": 18.8, "F": 16.5}}, "ground_state": {"method": "r²SCAN", "program": "our DFT code", "energy_above_hull_meV_per_atom": 0, "magnetic_order": "none"}, "run_times": {"this_property": ["Our DFT code, r²SCAN single point with Bader charges (24 atoms, 90 k-points): 29 s on 16 vCPUs (Intel Xeon)."]}}